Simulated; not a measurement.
{"series": "Diffusion of the host's own atoms along grain boundaries of Rh (fcc)", "what_changes": "the boundary", "about": "These values are gathered from the members' own records, and the series may have further members that aren't given here. A pair of members is compared in the methods that have both. The methods disagree on it if two put it in opposite orders, each by more than any stated margin, and it's otherwise too close to tell if one is within that margin. Signs are counted likewise. A percentage is null where the mean size is within the margin. Agreement between methods doesn't show that they're right.", "quantities": [{"quantity": "activation energy in the easiest direction, in eV", "methods_and_checks": ["r²SCAN forms and saddles in the DFT code, from a learned potential's search, with the other methods as single points on those structures, scaled to their own lattices. They're at 0 K, with one defect in a small periodic cell. Each activation energy counts from the lowest state in its own cell, so a boundary that binds the mover can have a higher one than the crystal and still carry more. H, B, C, N and O were made to travel only as interstitials. This sort missed its lab check, of activation energies in metals. Differences between guests in one metal were off by 0.41 eV, or 148% of their measured size. Differences between metals' self-diffusion were off by 0.50 eV, or 54% of their measured size. Most guests' measurements are of the triple product, which includes segregation, and were compared with the route's top over the guest in the perfect crystal. The median of three of our higher-energy boundaries stood for a polycrystal. Each was taken in its easiest direction, though a real polycrystal needs the harder ones too."], "members": [{"member": "Σ3 (111)[1-10] symmetric tilt boundary", "r²SCAN": 3.27, "PBEsol": 3.62, "RPBE": 3.04}, {"member": "Σ11 (113)[1-10] symmetric tilt boundary", "r²SCAN": 2.32, "PBEsol": 2.58, "RPBE": 2.15}, {"member": "Σ3 (112)[1-10] symmetric tilt boundary", "r²SCAN": 2.25, "PBEsol": 2.48, "RPBE": 2.06}, {"member": "Σ9 (221)[1-10] symmetric tilt boundary", "r²SCAN": 2.19, "PBEsol": 2.35, "RPBE": 1.99}, {"member": "Σ5 (001) twist boundary", "r²SCAN": 1.65, "PBEsol": 1.79, "RPBE": 1.51}, {"member": "Σ9 (114)[1-10] symmetric tilt boundary", "r²SCAN": 2.21, "PBEsol": 2.48, "RPBE": 2.08}, {"member": "Σ7 (321)[-111] symmetric tilt boundary", "r²SCAN": 1.6, "PBEsol": 1.72, "RPBE": 1.45}, {"member": "Σ5 (210)[001] symmetric tilt boundary", "r²SCAN": 1.97, "PBEsol": 2.1, "RPBE": 1.8}, {"member": "Σ5 (310)[001] symmetric tilt boundary", "r²SCAN": 1.32, "PBEsol": 1.43, "RPBE": 1.22}], "agreement": {"margin": 0.05, "all methods": {"on_each_member's_sign": {"agree": 9, "disagree": 0}, "on_each_pair's_order": {"agree": 33, "disagree": 0, "too_close_to_tell": 3}}, "PBEsol against r²SCAN": {"on_each_member's_sign": {"agree": 9, "disagree": 0}, "on_each_pair's_order": {"agree": 33, "disagree": 0, "too_close_to_tell": 3}, "mean_difference": 0.197, "mean_absolute_difference_as_percent_of_the_mean_size": 9.4, "mean_absolute_difference_in_changes_between_members_as_percent_of_their_mean_size": 15.4}, "RPBE against r²SCAN": {"on_each_member's_sign": {"agree": 9, "disagree": 0}, "on_each_pair's_order": {"agree": 33, "disagree": 0, "too_close_to_tell": 3}, "mean_difference": -0.164, "mean_absolute_difference_as_percent_of_the_mean_size": 7.9, "mean_absolute_difference_in_changes_between_members_as_percent_of_their_mean_size": 7.5}}}, {"quantity": "activation energy in the easiest direction less the perfect crystal's, in eV", "methods_and_checks": ["r²SCAN forms and saddles in the DFT code, from a learned potential's search, with the other methods as single points on those structures, scaled to their own lattices. They're at 0 K, with one defect in a small periodic cell. Each activation energy counts from the lowest state in its own cell, so a boundary that binds the mover can have a higher one than the crystal and still carry more. H, B, C, N and O were made to travel only as interstitials. This sort missed its lab check, of activation energies in metals. Differences between guests in one metal were off by 0.41 eV, or 148% of their measured size. Differences between metals' self-diffusion were off by 0.50 eV, or 54% of their measured size. Most guests' measurements are of the triple product, which includes segregation, and were compared with the route's top over the guest in the perfect crystal. The median of three of our higher-energy boundaries stood for a polycrystal. Each was taken in its easiest direction, though a real polycrystal needs the harder ones too."], "members": [{"member": "Σ3 (111)[1-10] symmetric tilt boundary", "r²SCAN": -0.43, "PBEsol": -0.45, "RPBE": -0.4}, {"member": "Σ11 (113)[1-10] symmetric tilt boundary", "r²SCAN": -1.38, "PBEsol": -1.49, "RPBE": -1.29}, {"member": "Σ3 (112)[1-10] symmetric tilt boundary", "r²SCAN": -1.45, "PBEsol": -1.6, "RPBE": -1.38}, {"member": "Σ9 (221)[1-10] symmetric tilt boundary", "r²SCAN": -1.51, "PBEsol": -1.72, "RPBE": -1.45}, {"member": "Σ5 (001) twist boundary", "r²SCAN": -2.05, "PBEsol": -2.29, "RPBE": -1.93}, {"member": "Σ9 (114)[1-10] symmetric tilt boundary", "r²SCAN": -1.49, "PBEsol": -1.59, "RPBE": -1.36}, {"member": "Σ7 (321)[-111] symmetric tilt boundary", "r²SCAN": -2.1, "PBEsol": -2.36, "RPBE": -1.99}, {"member": "Σ5 (210)[001] symmetric tilt boundary", "r²SCAN": -1.74, "PBEsol": -1.97, "RPBE": -1.64}, {"member": "Σ5 (310)[001] symmetric tilt boundary", "r²SCAN": -2.38, "PBEsol": -2.64, "RPBE": -2.22}], "agreement": {"margin": 0.05, "all methods": {"on_each_member's_sign": {"agree": 9, "disagree": 0}, "on_each_pair's_order": {"agree": 33, "disagree": 0, "too_close_to_tell": 3}}, "PBEsol against r²SCAN": {"on_each_member's_sign": {"agree": 9, "disagree": 0}, "on_each_pair's_order": {"agree": 33, "disagree": 0, "too_close_to_tell": 3}, "mean_difference": -0.176, "mean_absolute_difference_as_percent_of_the_mean_size": 10.9, "mean_absolute_difference_in_changes_between_members_as_percent_of_their_mean_size": 15.6}, "RPBE against r²SCAN": {"on_each_member's_sign": {"agree": 9, "disagree": 0}, "on_each_pair's_order": {"agree": 33, "disagree": 0, "too_close_to_tell": 3}, "mean_difference": 0.0967, "mean_absolute_difference_as_percent_of_the_mean_size": 6.0, "mean_absolute_difference_in_changes_between_members_as_percent_of_their_mean_size": 7.4}}}]}